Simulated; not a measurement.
{"title": "Electromigration barriers: the V vacancy in VSi2", "crystal": {"formula": "VSi2", "structure": "C40", "space group": "P6_222 (180)", "r²SCAN conventional cell's edges in Å, and its angles": [4.53, 4.53, 6.326, 90.0, 90.0, 120.0]}, "method": "Plane-wave PAW DFT in our DFT code, in a periodic cell of 162 sites, at the perfect crystal's lattice at 0 K, with no spin–orbit coupling or zero-point energy. The learned potential PET-MAD proposed the starting structures, and gives none of the values. Structures and vibrations are r²SCAN's, without spin, with 0.25 eV of Gaussian smearing and k-points about 0.25 Å⁻¹ apart. Energies are single points on an interpolated mesh that is three times as fine, extrapolated from 0.15 eV of smearing to none, each with a search for lower electronic and magnetic states at 0.27 Å⁻¹. PBEsol and RPBE take those structures, scaled to their own volumes of the crystal. The smooth cutoff's middle is 390 eV in r²SCAN and 360 eV in the others. Each energy is corrected to zero pressure, by r²SCAN's stress and bulk modulus.", "lab_check": "This method missed its lab check. The main method differed from the measured values of 12 energies of vacancies' formation and migration by 12% on average; 5 elements' activation energies of self-diffusion by 3% on average; 5 elements' diffusion coefficients at high temperatures by a factor of 6.9 on average (all too low); 7 tracers' activation energies in compounds by 27% on average (5 too high); and 4 tracers' diffusion coefficients in compounds by a factor of 110 on average (all too low). Those are in Al, Co, Cu, Mo, MoSi2, Ni2Si, Ni3Al, NiAl, TiAl and W, and we found no firm value for Ru, Rh or Ir. Only the compounds' tracers were outside our limits. Compounds were taken as exactly stoichiometric, though a slight excess of one element can move their energies by more than these misses.", "our_tests": "In r²SCAN, in five or six crystals of high symmetry, cells of over twice the size moved 24 single defects' formation energies by 2% on average (0.13 eV at most), and 10 vacancies' barriers by 2% (0.08 eV). One of those cells' 9 searches for an interstitial missed its lowest form, by 0.2 eV. Denser k-points moved such energies by under 1% on average, and prefactors by up to threefold. A second search, on another potential, repeated 20 of 20 defects' barriers, and VASP's single points differed on 13 by under 1% on average (0.04 eV at most). A search can still miss a lower form or route. ", "about": "As this defect travels it carries 1 V atom the other way. A migration barrier is the highest saddle of the lowest route found on which the defect advances without end, over the lowest form that has the same atoms, which needn't lie on that route. How much it carries depends on its number too, so the activation energy adds its formation energy, with atoms taken from or given to the bulk. That is an effective energy at 300 °C, with the chemical potentials that the bulk's single defects set at the exact composition. Rates are from classical harmonic transition-state theory, with the forms in equilibrium with each other, and are poor for barriers under about 0.15 eV. All methods use r²SCAN's vibrations of all the free atoms, in which any mode under 1.0 THz counts as that, but for a saddle's unstable one. Diffusion is that of a walk on the listed hops. A hop with no prefactor of its own takes that of r²SCAN's limiting one, and a form with no vibrations of its own takes the entropy of r²SCAN's lowest. The walk's count of parallel paths can be threefold off. The temperatures stand for a working chip, an accelerated test and the hottest step in making its wiring, at zero pressure. The current's force isn't calculated here. Lengths are in Å, volumes in Å³, charges in e and moments in μB. Directions have three indices. Bader charges are rough, and are left out where the program found their basins unstable.", "search": {"about": "The potential tried hops of near atoms of either element into an empty site, and of two in a chain where one alone fell back. The defect had to stay within about 5 Å across, with at most three further misplaced atoms or empty sites. It sought no saddle over 7 eV. r²SCAN screened the likely hops by single points, and refined the lowest routes by climbing-image elastic bands.", "on the potential": {"forms": 59, "elastic bands": 193}, "in r²SCAN": {"single points": 10, "relaxations": 1, "elastic bands": 1}}, "effective formation energy of its lowest form, eV": {"r²SCAN": 2.09, "PBEsol": 2.1, "RPBE": 1.92, "spread": "0.18 eV, or 9% of their mean size"}, "supercell": [[0.0, 0.0, 12.6521], [13.5893, 0.0, 0.0], [-6.7947, 11.7687, 0.0]], "perfect crystal, in r²SCAN": {"Si": {"mean Bader charge": -0.44, "mean Bader volume": 13.9}, "V": {"mean Bader charge": 0.87, "mean Bader volume": 9.7}}, "forms, with energies over each method's lowest": [{"form": 1, "energy, eV": {"r²SCAN": 0.0, "PBEsol": 0.0, "RPBE": 0.0}, "in r²SCAN": {"parts": [{"part": "V vacancy", "neighbours": {"Si": "4 at 2.40, 4 at 2.59, 2 at 2.62", "V": "4 at 3.11"}, "neighbours in the perfect cell": {"Si": "4 at 2.49, 4 at 2.60, 2 at 2.65", "V": "4 at 3.09"}, "neighbours' mean Bader charges": {"Si": -0.34, "V": 0.85}}], "structure": {"elements, in order": "Si108V53", "positions": [[2.2521, 2.6482, 3.1575], [-1.1695, 3.2783, 5.2647], [1.1384, 3.2724, 1.0544], [-0.0515, 1.3594, 3.1123], [3.4174, 0.6411, 5.2694], [1.1054, 0.6521, 1.0327], [2.2618, 2.6464, 9.4836], [-1.1135, 3.1982, 11.6488], [1.1562, 3.2829, 7.3804], [-0.0106, 1.2709, 9.496], [3.4208, 0.6402, 11.5971], [1.1023, 0.6434, 7.385], [0.0001, 6.5653, 3.1637], [-3.423, 7.2048, 5.2707], [-1.1066, 7.194, 1.0593], [-2.2603, 5.1904, 3.1692], [1.1579, 4.5586, 5.2772], [-1.1475, 4.5539, 1.0759], [-0.0012, 6.5618, 9.4914], [-3.424, 7.2054, 11.5987], [-1.1065, 7.2055, 7.3825], [-2.2571, 5.1934, 9.4885], [1.1545, 4.549, 11.6034], [-1.1566, 4.5559, 7.3758], [-2.2706, 10.4964, 3.1602], [-5.6905, 11.1402, 5.2723], [-3.3825, 11.1362, 1.0494], [-4.5314, 9.1237, 3.162], [-1.1079, 8.4833, 5.271], [-3.4221, 8.4853, 1.0543], [-2.2668, 10.4905, 9.4897], [-5.6948, 11.1388, 11.5915], [-3.3727, 11.1306, 7.3783], [-4.5315, 9.1247, 9.49], [-1.1047, 8.4769, 11.6006], [-3.4233, 8.4847, 7.3803], [6.7936, 2.6405, 3.1623], [3.3722, 3.2845, 5.2691], [5.6903, 3.2843, 1.0537], [4.5308, 1.2824, 3.1623], [7.9522, 0.6384, 5.2691], [5.6341, 0.6384, 1.0537], [6.7937, 2.6451, 9.4876], [3.372, 3.2836, 11.5986], [5.6892, 3.2844, 7.3794], [4.5306, 1.2778, 9.4876], [7.9523, 0.6391, 11.5986], [5.6351, 0.6385, 7.3794], [4.5319, 6.5676, 3.1625], [1.107, 7.2077, 5.2731], [3.4246, 7.2085, 1.055], [2.2649, 5.2014, 3.1622], [5.6908, 4.5616, 5.2713], [3.357, 4.5534, 1.0543], [4.5308, 6.5704, 9.4894], [1.111, 7.2054, 11.5984], [3.424, 7.2077, 7.3813], [2.2656, 5.201, 9.4917], [5.6888, 4.5637, 11.5982], [3.3699, 4.5609, 7.3804], [2.2649, 10.4902, 3.1622], [-1.161, 11.13, 5.2713], [1.1727, 11.138, 1.0544], [-0.0021, 9.1238, 3.1625], [3.4227, 8.4839, 5.2732], [1.105, 8.4829, 1.0549], [2.2639, 10.4905, 9.4916], [-1.1592, 11.1277, 11.5982], [1.1597, 11.1307, 7.3804], [-0.0013, 9.1211, 9.4895], [3.4186, 8.486, 11.5984], [1.1056, 8.4839, 7.3813], [11.3761, 2.5633, 3.1122], [7.9071, 3.2818, 5.2693], [10.2192, 3.2706, 1.0328], [9.0724, 1.2747, 3.1574], [12.4938, 0.6446, 5.2648], [10.186, 0.6502, 1.0543], [11.3349, 2.6518, 9.4962], [7.9035, 3.2825, 11.5971], [10.222, 3.2795, 7.385], [9.0624, 1.2765, 9.4836], [12.4377, 0.7242, 11.6484], [10.1681, 0.6401, 7.3804], [9.0611, 6.5679, 3.162], [5.6376, 7.2083, 5.271], [7.9517, 7.2062, 1.0543], [6.8004, 5.1951, 3.1601], [10.2202, 4.5514, 5.2723], [7.9123, 4.5552, 1.0494], [9.0611, 6.5667, 9.4899], [5.6343, 7.2145, 11.6006], [7.9529, 7.2069, 7.3803], [6.7964, 5.201, 9.4897], [10.2244, 4.5526, 11.5916], [7.9024, 4.5609, 7.3782], [6.7901, 10.5011, 3.1692], [3.3718, 11.133, 5.2772], [5.6771, 11.1373, 1.0759], [4.5297, 9.1262, 3.1637], [7.9527, 8.4867, 5.2707], [5.6362, 8.4974, 1.0592], [6.7867, 10.4981, 9.4884], [3.3751, 11.1423, 11.6032], [5.6862, 11.1357, 7.3758], [4.5307, 9.1296, 9.4913], [7.9535, 8.4861, 11.5987], [5.6361, 8.4861, 7.3825], [1.1327, 1.9589, 5.2746], [2.2524, 0.0172, 3.1527], [-1.1325, 1.9614, 7.3804], [1.1407, 1.9654, 11.5808], [2.2631, -0.0001, 9.4867], [-3.3888, 5.8695, 1.0543], [-1.1333, 5.8829, 5.274], [0.0078, 3.928, 3.1801], [-3.3974, 5.8844, 7.3804], [-1.1238, 5.8649, 11.6081], [-0.0022, 3.9244, 9.4863], [-5.6709, 9.8221, 1.0543], [-3.401, 9.8097, 5.2696], [-2.2674, 7.8506, 3.1632], [-5.6622, 9.8072, 7.3804], [-3.3945, 9.8026, 11.5975], [-2.2647, 7.8414, 9.4911], [3.4039, 1.9638, 1.0579], [5.6622, 1.9614, 5.272], [6.7896, -0.003, 3.1614], [3.3975, 1.9616, 7.3814], [5.6621, 1.9614, 11.5978], [6.7922, -0.0004, 9.4887], [1.1378, 5.8888, 1.0507], [3.3988, 5.8862, 5.272], [4.5348, 3.9259, 3.1614], [1.1326, 5.8845, 7.3794], [3.4024, 5.8871, 11.5994], [4.532, 3.9232, 9.4887], [-1.1349, 9.8058, 1.0543], [1.1309, 9.8054, 5.272], [2.2649, 7.8458, 3.1629], [-1.1336, 9.8066, 7.3804], [1.1273, 9.8043, 11.5994], [2.2648, 7.8457, 9.4887], [7.9204, 1.9589, 1.0579], [10.1917, 1.964, 5.2745], [11.3167, -0.0052, 3.18], [7.9267, 1.9613, 7.3814], [10.1835, 1.9572, 11.5808], [11.3264, -0.0016, 9.4861], [5.6646, 5.8857, 1.0543], [7.9307, 5.8819, 5.2696], [9.0721, 3.9057, 3.1526], [5.6632, 5.885, 7.3804], [7.9241, 5.8889, 11.5975], [9.0611, 3.9229, 9.4867], [3.3919, 9.8027, 1.0507], [5.663, 9.8087, 5.274], [6.7972, 7.8409, 3.1632], [3.397, 9.8071, 7.3794], [5.6534, 9.8266, 11.6081], [6.7943, 7.8501, 9.4911]]}}}], "hops, with energies likewise": [{"hop": 1, "from form": 1, "to form": 1, "moves": ["V goes 3.13 Å, from V's site to V's site"], "saddle, eV": {"r²SCAN": 4.76, "PBEsol": 4.85, "RPBE": 4.51}, "r²SCAN Vineyard prefactor from form 1, THz": 25.0}], "directions": {"in the basal plane": {"the hops in one period of r²SCAN's route, each in some orientation and sense": [1, 1], "limiting hop": {"r²SCAN": 1, "PBEsol": 1, "RPBE": 1}, "migration barrier, eV": {"r²SCAN": 4.76, "PBEsol": 4.85, "RPBE": 4.51, "spread": "0.34 eV, or 7% of their mean size"}, "activation energy, with its formation, eV": {"r²SCAN": 6.85, "PBEsol": 6.95, "RPBE": 6.42, "spread": "0.52 eV, or 8% of their mean size"}, "r²SCAN migration volume": 9.3, "rates": {"r²SCAN unstable mode, i THz": 3.7, "r²SCAN Vineyard prefactor from form 1, in the fixed cell, THz": 25.0, "prefactor with thermal expansion, as used, THz": 970.0, "log10 of the passages over one such saddle each way, per second, over the number of defects in the lowest form": {"100 °C": {"r²SCAN": -49.3, "PBEsol": -50.5, "RPBE": -45.9, "spread": 4.6}, "300 °C": {"r²SCAN": -26.9, "PBEsol": -27.7, "RPBE": -24.6, "spread": 3.1}, "400 °C": {"r²SCAN": -20.7, "PBEsol": -21.3, "RPBE": -18.7, "spread": 2.6}}}, "log10 of the defect's own diffusion coefficient at 300 °C, in cm²/s": {"r²SCAN": -42.2, "PBEsol": -42.9, "RPBE": -39.9}, "limiting saddle, in r²SCAN": {"moving atoms": [{"element": "V", "off the straight line": 0.07, "neighbours": {"Si": "2 at 2.31, 2 at 2.32, 2 at 2.88"}, "Bader charge": 0.76, "Bader volume": 11.7, "moment": 1.17}], "structure": {"elements, in order": "Si108V53", "positions": [[2.3053, 2.6022, 3.2313], [-1.1678, 3.2714, 5.2589], [1.376, 3.475, 1.1996], [-0.0447, 1.3369, 3.117], [3.4383, 0.6376, 5.2996], [1.2805, 0.5208, 1.1845], [2.2275, 2.5388, 9.5345], [-1.3761, 3.4749, 11.4525], [1.1677, 3.2714, 7.3931], [0.0448, 1.3369, 9.535], [3.4299, 0.6507, 11.5849], [1.0977, 0.6347, 7.3926], [0.0042, 6.5628, 3.1656], [-3.4165, 7.201, 5.2654], [-1.094, 7.2103, 1.0602], [-2.2369, 5.1644, 3.1301], [1.1539, 4.5416, 5.2793], [-1.0366, 4.5277, 0.9989], [-0.0042, 6.5628, 9.4864], [-3.4429, 7.2323, 11.5966], [-1.112, 7.1952, 7.3789], [-2.2822, 5.2033, 9.4705], [1.0366, 4.528, 11.6532], [-1.1539, 4.5416, 7.3727], [-2.2498, 10.4795, 3.1761], [-5.6933, 11.1337, 5.2856], [-3.3327, 11.1237, 1.0582], [-4.5177, 9.1131, 3.1701], [-1.101, 8.4746, 5.2723], [-3.4081, 8.4833, 1.0592], [-2.266, 10.4851, 9.4921], [-5.75, 11.2367, 11.6218], [-3.3764, 11.1229, 7.3881], [-4.537, 9.1335, 9.4928], [-1.1145, 8.4991, 11.6011], [-3.4272, 8.4761, 7.381], [6.7986, 2.6419, 3.1686], [3.3828, 3.2921, 5.2959], [5.6971, 3.2817, 1.0594], [4.5434, 1.2668, 3.1777], [7.954, 0.6339, 5.2678], [5.6458, 0.6496, 1.0537], [6.7908, 2.6419, 9.4834], [3.389, 3.2903, 11.6168], [5.6762, 3.282, 7.3842], [4.5239, 1.2702, 9.4915], [7.9435, 0.6495, 11.5983], [5.6354, 0.6339, 7.3842], [4.5418, 6.575, 3.1707], [1.112, 7.1952, 5.2732], [3.4429, 7.2323, 1.0555], [2.2822, 5.2034, 3.1815], [5.7001, 4.561, 5.2806], [3.4691, 4.6156, 1.0674], [4.5182, 6.5587, 9.4947], [1.094, 7.2104, 11.5919], [3.4165, 7.201, 7.3867], [2.2368, 5.1644, 9.5219], [5.6803, 4.5598, 11.6007], [3.3567, 4.5547, 7.4043], [2.266, 10.4852, 3.1599], [-1.1497, 11.1258, 5.2785], [1.1747, 11.1413, 1.0554], [0.0057, 9.1176, 3.1644], [3.4272, 8.476, 5.2711], [1.1145, 8.4991, 1.0509], [2.2498, 10.4795, 9.476], [-1.1746, 11.1413, 11.5966], [1.1497, 11.1258, 7.3736], [-0.0057, 9.1176, 9.4877], [3.4081, 8.4833, 11.5929], [1.101, 8.4746, 7.3797], [11.3621, 2.5387, 3.1172], [7.9131, 3.2819, 5.2679], [10.2007, 3.2902, 1.0353], [9.0655, 1.2702, 3.1606], [12.4917, 0.6348, 5.2594], [10.1595, 0.6508, 1.067], [11.2841, 2.6022, 9.4207], [7.8922, 3.2816, 11.5927], [10.2065, 3.2921, 7.3561], [9.0459, 1.2668, 9.4743], [12.3087, 0.5208, 11.4676], [10.1511, 0.6376, 7.3523], [9.0711, 6.5588, 3.1573], [5.6458, 7.2054, 5.274], [7.9606, 7.2109, 1.0489], [6.8042, 5.1959, 3.1657], [10.2326, 4.5547, 5.2478], [7.9091, 4.5598, 1.0513], [9.0475, 6.575, 9.4814], [5.6287, 7.2108, 11.6031], [7.9435, 7.2054, 7.378], [6.7851, 5.1959, 9.4863], [10.1202, 4.6156, 11.5847], [7.8892, 4.561, 7.3714], [6.8066, 10.4946, 3.1546], [3.3764, 11.1228, 5.264], [5.7499, 11.2365, 1.0302], [4.5369, 9.1335, 3.1592], [7.9568, 8.4811, 5.2718], [5.6477, 8.5061, 1.0609], [6.7827, 10.4946, 9.4975], [3.3326, 11.1237, 11.5938], [5.6933, 11.1337, 7.3664], [4.5177, 9.1131, 9.482], [7.9416, 8.5061, 11.5912], [5.6325, 8.4811, 7.3803], [1.1325, 1.9483, 5.2845], [2.2996, -0.0247, 3.2257], [-1.1325, 1.9483, 7.3675], [0.0001, 2.037, 12.6519], [2.2732, -0.0117, 9.4755], [-3.3773, 5.8738, 1.0496], [-1.1304, 5.8726, 5.2645], [0.0118, 3.8994, 3.1554], [-3.4042, 5.8808, 7.3686], [-1.1756, 5.9373, 11.5915], [-0.0118, 3.8993, 9.4968], [-5.648, 9.8022, 1.0434], [-3.3932, 9.8043, 5.2807], [-2.2564, 7.8375, 3.1644], [-5.6672, 9.802, 7.3823], [-3.403, 9.8164, 11.606], [-2.2706, 7.8447, 9.4905], [3.3828, 1.9755, 1.0665], [5.6722, 1.9607, 5.2778], [6.793, -0.0054, 3.1604], [3.3983, 1.9599, 7.3852], [5.6762, 1.9621, 11.5932], [6.7963, -0.0054, 9.4916], [1.1756, 5.9373, 1.0606], [3.4042, 5.8808, 5.2834], [4.5476, 3.9277, 3.1863], [1.1304, 5.8725, 7.3875], [3.3773, 5.8738, 11.6025], [4.5139, 3.9019, 9.5026], [-1.1211, 9.8151, 1.0567], [1.1362, 9.7979, 5.2718], [2.2706, 7.8447, 3.1616], [-1.1362, 9.7979, 7.3803], [1.1211, 9.8151, 11.5953], [2.2564, 7.8375, 9.4877], [7.9132, 1.9621, 1.0589], [10.191, 1.9599, 5.2668], [11.3162, -0.0117, 3.1765], [7.9171, 1.9607, 7.3743], [10.2065, 1.9754, 11.5855], [11.2897, -0.0247, 9.4264], [5.684, 5.8978, 1.0609], [7.9368, 5.881, 5.2675], [9.0754, 3.902, 3.1495], [5.6525, 5.881, 7.3845], [7.9053, 5.8978, 11.5911], [9.0417, 3.9277, 9.4657], [3.403, 9.8164, 1.046], [5.6673, 9.802, 5.2698], [6.8036, 7.8403, 3.1623], [3.3933, 9.8043, 7.3713], [5.6479, 9.8022, 11.6086], [6.7857, 7.8402, 9.4897]]}}}, "along c": {"the hops in one period of r²SCAN's route, each in some orientation and sense": [1, 1, 1], "limiting hop": {"r²SCAN": 1, "PBEsol": 1, "RPBE": 1}, "energies and rates": "the same as in the basal plane", "log10 of the defect's own diffusion coefficient at 300 °C, in cm²/s": {"r²SCAN": -41.9, "PBEsol": -42.7, "RPBE": -39.7}}}, "for reference, copper's vacancy, calculated alike": {"migration barrier, eV": {"r²SCAN": 0.81, "PBEsol": 0.82, "RPBE": 0.69}, "activation energy, with its formation, eV": {"r²SCAN": 1.96, "PBEsol": 2.07, "RPBE": 1.68}}, "doubts": ["Some of these results are doubtful; see the notes after them."], "notes_on_the_results": {"doubts": ["The search found other magnetic states, lower by up to 0.11 eV in r²SCAN and 0.03 eV in RPBE. Their energies are used, but their structures weren't relaxed again. r²SCAN tends to overstate metals' magnetism."]}, "run_times": ["r²SCAN relaxation of the crystal, and its stresses in each functional, in our DFT code (9 atoms): 49 s on 16 vCPUs (AMD EPYC).", "r²SCAN relaxation in our DFT code (162 atoms): 15 s on 16 vCPUs (AMD EPYC).", "r²SCAN single point, with a search for lower electronic states, in our DFT code, 2 runs (161 to 162 atoms): 31 to 78 s each on one H200.", "PBEsol single point, with a search for lower electronic states, in our DFT code, 3 runs (161 to 162 atoms): 20 to 24 s each on one H200.", "RPBE single point, with a search for lower electronic states, in our DFT code, 3 runs (161 to 162 atoms): 21 to 23 s each on one H200.", "r²SCAN vibrations in our DFT code, 4 runs (161 to 162 atoms): 15 to 626 s each on one H200.", "search for forms and paths on a learned potential (161 atoms): 2,346 s on 16 vCPUs (AMD EPYC).", "r²SCAN single points on proposed structures in our DFT code, 2 runs (161 atoms): 16 to 19 s each on one H200.", "r²SCAN relaxation in our DFT code (161 atoms): 14 s on one H200.", "r²SCAN climbing-image elastic band in our DFT code (161 atoms): 27 s on one H200.", "r²SCAN single point, with a search for lower electronic states, in our DFT code (161 atoms): 38 s on one H100."]}